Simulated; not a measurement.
{"formula": "KAuAt4O12", "space_group": "C2", "property": "orbital make-up of the electronic states", "method": {"name": "r²SCAN, with Löwdin's projections of the states", "program": "our DFT code", "known_error": "In our tests on 61 crystals, our DFT code and VASP agreed within 0.05 eV on a centre and 1 point on a share nine times in ten, but another choice of orbitals often changes a share by 10 to 60% of itself, and typically moves a centre by 0.1 eV, or by 0.3 for an early metal's d and 0.7 for a metal's p."}, "notes": ["Our DFT code projects the states on free atoms' orbitals, made orthogonal by Löwdin's method, and our own script averages over energy, so counts and shares are approximate.", "A shell's centre is the mean energy of the middle 80% of its filled states, over all its element's atoms, and its marks are the means around their 10% and 90% points. Its count includes its share of the bonds, so a formally empty shell has one too.", "What a shell has below the lowest energy that is counted, as in the 2s bands of N, O and F, is left out, so its count can be short.", "Energies are from the valence-band top, and states are counted down to −12 eV, or −17 for K 3p. A shell may have gaps between its marks, so its centre is a mean and needn't be a level. Weight in a distant band can pull a mark far out, and the centre too.", "The shares of the highest filled and the lowest empty state are means over any states that are degenerate with them. Those within 0.3 eV can differ, since a flatter band nearby can outweigh that state.", "The rest of the states lies in shells that aren't named, such as most elements' outer s, or in no orbital, as between the atoms. Most metals' empty p shells aren't projected on, so their neighbours' counts and shares take in part of that weight.", "These states are calculated without spin–orbit coupling, which would split At 6p and Au 5d.", "The remaining notes are on the crystal's structure and ground state.", "Nearly all the compounds of At from which the hull is built are copies of like elements' compounds, so a missing competing phase is likelier than usual.", "Spin–orbit coupling, left out unless a result names it, is strong in At. In our r²SCAN tests it raised four astatides' formation energies by 0.2 eV per At atom, lowered KAtF₄'s by as much, and narrowed the astatides' gaps by up to 0.9 eV.", "In our tests on compounds of Rh, Ir, Pd, Pt or Au with oxygen or a halogen, the gap in r²SCAN was typically 30 to 50% narrower than HSE06's, which may itself be too wide.", "With spin–orbit coupling a gap in r²SCAN is usually too narrow, so it needn't be nearer the real one than the gap without."], "structure": {"cell": {"a": 12.847, "b": 5.551, "c": 7.921, "beta": 106.91}, "sites": [["K", "2a", 0, 0, 0], ["Au", "2b", 0, 0.8369, 0.5], ["At", "4c", 0.1715, 0.527, 0.3194], ["At", "4c", 0.172, 0.5187, 0.8275], ["O", "4c", 0.0236, 0.4295, 0.2121], ["O", "4c", 0.103, 0.8416, 0.7406], ["O", "4c", 0.1275, 0.8473, 0.4058], ["O", "4c", 0.1581, 0.3833, 0.5886], ["O", "4c", 0.1866, 0.7078, 0.1029], ["O", "4c", 0.1931, 0.2015, 0.1403]], "relaxed_in": "r²SCAN", "starting_structure": "a guess, made by putting other elements into another crystal's structure, with its cell estimated from like compounds, by learned potentials and a fit to DFT's volumes"}, "values": {"filled_shells": {"K 3p": {"electrons_per_atom": 6.0, "centre_eV": -10.79, "lower_mark_eV": -10.8, "upper_mark_eV": -10.7}, "Au 5d": {"electrons_per_atom": 8.7, "centre_eV": -3.44, "lower_mark_eV": -6.1, "upper_mark_eV": -0.7}, "At 6p": {"electrons_per_atom": 2.0, "centre_eV": -5.07, "lower_mark_eV": -6.6, "upper_mark_eV": -2.4}, "O 2p": {"electrons_per_atom": 4.9, "centre_eV": -2.34, "lower_mark_eV": -5.7, "upper_mark_eV": -0.6}}, "shares_within_0.3_eV_of_the_valence_band_top_percent": {"O 2p": 73, "Au 5d": 23, "At 6p": 1, "the rest": 4}, "shares_within_0.3_eV_of_the_conduction_band_bottom_percent": {"O 2p": 41, "Au 5d": 28, "At 6p": 21, "the rest": 10}, "shares_of_the_highest_filled_state_percent": {"O 2p": 76, "Au 5d": 19, "the rest": 4}, "shares_of_the_lowest_empty_state_percent": {"At 6p": 38, "O 2p": 31, "Au 5d": 19, "the rest": 12}}, "ground_state": {"method": "r²SCAN", "program": "our DFT code", "energy_above_hull_meV_per_atom": 0, "magnetic_order": "none"}, "notes_on_the_results": {"notes": ["The highest energy at which K 3p holds most of the states is −10.67 eV, and the next band begins 3.60 eV above that.", "The remaining notes are on the crystal's structure and ground state.", "The crystal's relaxation began in space group P1 with 18 atoms in the primitive cell, and ended within 0.03 Å of the higher symmetry of space group C2."]}, "run_times": {"this_property": ["Our DFT code, r²SCAN single point with density of states (18 atoms, 80 k-points, 792-point k-mesh for the density of states): 3.5 min on 16 vCPUs (Intel Xeon)."]}}